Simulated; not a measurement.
{"reaction": "SiH2I2 + SiHCl3 → SiHI2SiCl3 + H2", "what": "Silylation in the gas: the SiCl3 of SiHCl3 takes the place of H on Si, and that leaves with its H.", "about": "One reaction of two uncharged molecules in the gas. The first is a precursor for atomic layer or chemical vapour deposition, a fragment of one or the product of its earlier exchanges, and the other a co-reactant, etchant, by-product or radical that it may meet. Such reactions run where doses overlap, and are only analogues of those on a surface. The reaction was listed by rule, so the same pair may react faster in another way, and its molecules may never have been made. Each is taken as a monomer, though some, such as BH3 and many of Al's, dimerise. Formulas show which atoms are joined, and no multiple bonds.", "method": {"program": "PySCF 2.15.1, in Gaussian basis sets with density fitting. Elements beyond Kr have scalar-relativistic core potentials, and lighter ones no relativity.", "search": "The learned potential OrbMol-v2 searched each molecule's shapes, conformers and spins. It sought the path from random guesses with the bonds half made, and by drawing the free molecules together, and followed each saddle down on both sides. Isomers of one complex are taken to interconvert freely.", "structures": "The lowest few forms of each molecule and the lowest path's saddles were relaxed in ωB97X-D3(BJ), in def2-TZVP with def2-SVP on C and H. So were that path's intermediates, and the reactants' complex and the deepest one where the potential binds them by over 34 kJ/mol, in one whole spin. That functional also gave the harmonic vibrations (by finite differences), the dipoles, the Mayer bond orders and the Hirshfeld charges, whose free atoms are spherical, spin-restricted Hartree–Fock ones.", "energies": "Single points on those structures in def2-TZVPD, with no counterpoise correction. ωB97M-V is the main method, and each molecule has the spin that is lowest in it. Open shells are unrestricted, and so is a singlet saddle, pair's complex or molecule with a partly filled d shell, where ωB97X-D3(BJ) finds that lower. Those states were tested for stability only in that functional, from which the others start. The d⁰ molecules of Cr, Ru and Os were tested too, unless a doubt says otherwise, but are taken as open shells only where all four functionals prefer that by 8 kJ/mol or more, since exact exchange favours it. Other singlet molecules are restricted and untested. r²SCAN has no exact exchange, and usually puts barriers too low. Spin–orbit coupling is left out, but for the levels of free O, OH and halogen atoms, which are from separate first-order PBE0 runs in our DFT code.", "CCSD(T)": "On restricted Hartree–Fock orbitals with a frozen core, in def2-TZVPP, plus MP2's change on going to def2-QZVPP. It isn't extrapolated to a complete basis. Transition metals' outer s and p shells, and the d shells of Ga to Br and In to I, are correlated in these valence bases with no counterpoise correction, which overbinds their saddles and complexes (by up to 26 kJ/mol, or 39%, in a few tests in MP2).", "thermal_terms": "Ideal gases at 1 bar, of rigid rotors with unscaled harmonic vibrations, each in one conformer. The entropy of modes under about 100 cm⁻¹ is damped by Grimme's formula. All the methods share these terms.", "rates": "Transition-state theory from the free reactants over each saddle, with Eckart's tunnelling. That is in series with their meeting, as hard spheres 5 Å across, and with the products' parting, by detailed balance with such a meeting (or for a single product, with its falling apart at kT/h). They're forward rates, in the limit of high pressure, with any complex in a steady state. An error of 10 kJ/mol changes one eightfold at 300 °C. The shared entropies' error can be tenfold too, and isn't in the spread."}, "known_errors": ["Against measurements on small molecules, ωB97M-V missed three of our five marks. Its reaction enthalpies are off by 7 kJ/mol on average (8%) in 27 cases with no transition metal, which passed, and by 20 (24%) in 14 with one, which missed. Its 16 rates of abstraction are off threefold on average, which passed. Its 12 other rates are off twentyfold, and their changes between like cases by 106%, which missed. The worst are its only two of transition metals: Ti(NMe2)4 with NH3 is ten million times too slow, for no known reason, and Fe(CO)4 with H2, which changes spin, 20,000 times too fast. Its 20 activation energies are off by 7 kJ/mol (42%), which missed. In that order CCSD(T), which lacks that Ti case, is off by 6%, 16%, elevenfold, eightfold and 21%. Four more cases have no calculated rate. Nearly all the rates are of silanes and germanes, and none is of Mo, W, Ru, Rh or Ir, nor of an exchange between centres, a silylation, an addition to an oxo or a transfer of O.", "In 47 random cases with a rate, most of them small, a separate search from other random starts gave one over ten times higher in 1 (2%), by 300,000 times, and over ten times lower in 2.", "DFT refines only the potential's lowest saddle for a stage, unless that fails. "], "molecules": {"SiH2I2": {"spin": "singlet", "reacting_bonds": ["Si–H 1.48 Å, order 0.94"], "charges_e": ["Si +0.24"], "dipole_D": 0.84, "symmetry_number": 2}, "SiHCl3": {"spin": "singlet", "reacting_bonds": ["H–Si 1.47 Å, order 0.94"], "dipole_D": 0.83, "symmetry_number": 3}, "SiHI2SiCl3": {"spin": "singlet", "reacting_bonds": ["Si–Si 2.31 Å, order 0.91"], "charges_e": ["Si +0.15"], "dipole_D": 0.84, "symmetry_number": 1}, "H2": {"spin": "singlet", "reacting_bonds": ["H–H 0.76 Å, order 1.00"], "dipole_D": 0.0, "symmetry_number": 2}}, "reaction_enthalpy_at_298_K_kJ_mol": {"ωB97M-V": 9.5, "PW6B95-D3(BJ)": -1.0, "PBE0-D3(BJ)": -5.3, "r²SCAN-D4": -0.3, "CCSD(T)": 5.5, "range": "14.8 kJ/mol, of values near zero", "signs": "differ"}, "of_which_zero_point_kJ_mol": -15.3, "reaction_entropy_at_298_K_J_mol_K": -45.5, "ωB97M-V_reaction_free_energy_at_1_bar_kJ_mol": {"100 °C": 27.5, "200 °C": 33.1, "300 °C": 38.6, "400 °C": 44.1}, "paths": [{"whole_spin": "singlet", "tries": 192, "path": "The lowest found. A lower one may exist.", "stages": [{"saddle_between": "the reactants' complex and the products' complex, by descents in DFT", "imaginary_mode_cm-1": "1221i", "enthalpy_over_the_free_reactants_at_298_K_kJ_mol": {"ωB97M-V": 277.5, "PW6B95-D3(BJ)": 256.3, "PBE0-D3(BJ)": 240.5, "r²SCAN-D4": 246.3, "CCSD(T)": 280.5, "range": "40.0 kJ/mol, 15% of their mean size", "signs": "agree"}, "of_which_zero_point_kJ_mol": -5.6, "entropy_at_298_K_J_mol_K": -159.2, "parting": ["Si–H 1.68 Å, order 0.43", "H–Si 1.96 Å, order 0.18"], "forming": ["Si–Si 2.56 Å, order 0.65", "H–H 0.97 Å, order 0.40"], "other_bonds_between_the_two": ["Si–H 1.62 Å, order 0.34"], "charge_on_the_first_reactants_atoms_e": 0.09, "structure_Å": "I 0.00 0.00 0.00; Si 0.31 -1.84 -1.64; H 1.56 -0.91 -2.27; H -0.84 -1.61 -2.54; I 0.70 -3.67 -0.13; Cl -0.68 -4.71 -3.55; Si 0.93 -3.45 -3.53; H 1.53 -1.78 -2.71; Cl 0.94 -2.47 -5.34; Cl 2.62 -4.59 -3.43"}]}], "rates": {"°C": [100, 200, 300, 400], "log10_rate_constant_cm3_per_molecule_and_s": {"ωB97M-V": [-53.2, -45.1, -39.8, -36.1], "PW6B95-D3(BJ)": [-50.2, -42.8, -37.9, -34.4], "PBE0-D3(BJ)": [-48.0, -41.1, -36.5, -33.2], "r²SCAN-D4": [-48.8, -41.7, -37.0, -33.6], "CCSD(T)": [-53.6, -45.5, -40.1, -36.3], "range": [5.6, 4.4, 3.6, 3.1]}, "ωB97M-V_log10_chance_per_collision": [-43.6, -35.6, -30.3, -26.5], "ωB97M-V_limited_at_300_°C_by": "a saddle", "ωB97M-V_tunnelling_factor_at_the_highest_saddle": [3.2, 1.9, 1.5, 1.4]}, "run_times": ["search over shapes, conformers and spins, with the learned potential OrbMol-v2, 4 runs (2 to 8 atoms): 12 to 31 s each on 4 vCPUs (AMD EPYC, Intel Xeon).", "ωB97X-D3(BJ) relaxations and vibrations, and single points in four functionals, in PySCF, 2 runs (2 to 5 atoms): 8 to 118 s each on 4 vCPUs (AMD EPYC).", "ωB97X-D3(BJ) relaxations and vibrations, and single points in four functionals, in PySCF, 2 runs (5 to 8 atoms): 83 to 737 s each on 8 vCPUs (Intel Xeon).", "search for a reaction's path, with the learned potential OrbMol-v2, 2 runs (10 atoms): 181 to 337 s each on 16 vCPUs (AMD EPYC).", "ωB97X-D3(BJ) saddle search and vibrations, and single points in four functionals, in PySCF (10 atoms): 3,121 s on 8 vCPUs (Intel Xeon).", "CCSD(T) in a triple-zeta basis, and MP2 in that and a quadruple-zeta one, in PySCF (10 atoms): 2,042 s on 32 vCPUs (AMD EPYC).", "CCSD(T) in a triple-zeta basis, and MP2 in that and a quadruple-zeta one, in PySCF (5 atoms): 122 s on 8 vCPUs (AMD EPYC).", "CCSD(T) in a triple-zeta basis, and MP2 in that and a quadruple-zeta one, in PySCF, 2 runs (2 to 5 atoms): 4 to 143 s each on 4 vCPUs (AMD EPYC).", "CCSD(T) in a triple-zeta basis, and MP2 in that and a quadruple-zeta one, in PySCF (8 atoms): 2,532 s on 16 vCPUs (AMD EPYC)."]}